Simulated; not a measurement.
{"series": "Thermal ALD on Ni(111) with CH3CH2OH", "what_changes": "the metal's precursor", "about": "These values are gathered from the members' own records, and the series may have further members that aren't given here. A pair of members is compared in the methods that have both. The methods disagree on it if two put it in opposite orders, each by more than any stated margin, and it's otherwise too close to tell if one is within that margin. Signs are counted likewise. A percentage is null where the mean size is within the margin. Agreement between methods doesn't show that they're right.", "quantities": [{"quantity": "the lowest temperature at which the film grows, limited or not, in K", "methods_and_checks": ["Our own mean-field simulations of thermal ALD on one face of the film, every 25 °C from 50 to 650 °C, with rate constants from plane-wave DFT: rev-vdW-DF2's structures and vibrations, and each functional's single points. Doses are 10 Pa of the precursor for 2 s and 100 Pa of each co-reactant for 10 s. optB88-vdW is close kin to rev-vdW-DF2, and RPBE has no dispersion, which can give a molecule a false barrier to landing. The model has only the film's own surface and buries free carbon only where a quantity says so, so it can miss the decomposition that ends a real window. It assumes that by-products never return, so that an uphill cycle can run, that a dose of Si or B limits itself, and that just one layer of a compound film can react in a cycle, and mixes freely. It also assumes that H and a co-reactant's own species don't crowd the precursor's, though in DFT's layers they do. Many windows rest on that, so a note gives rev-vdW-DF2's value with shared crowding where it differs. Each cycle has its own list of steps, whose choice can change a carbon-bearing precursor's growth hundreds of times, and decide whether there is any. A full layer can jam, since a step's products need their whole size in it, which can give a false lack of growth. Growth can be very sensitive to those sizes: making one residue 7% smaller cut one cycle's a hundredfold, and giving fragments that differ only in H their own sizes, in place of one, moved some onsets by over 200 K, in several functionals alike. Growth counts as the film's where it's near its composition, the precursor doesn't go on depositing with its residues, and no one foreign solid stays favoured, with over one atom a nm² of its foreign elements on the face, through all the doses (in unlimited growth, the precursor's) of the last cycle, or of most of the last ones where they swing. One usually is after some dose, so a real film may be impure. Growth doesn't count as self-limited where a longer dose of the precursor, or of a co-reactant with Al or Zn, was found to raise the deposit steeply, to several layers. All four functionals put every checked deposition from a halide, a carbonyl or RuO4 too far uphill, by about half of its enthalpy's mean size, so a lack of growth, or etching, may be false even where they agree. This model missed our pass mark against published processes (70% of each outcome right, and temperatures within 50 K, better than guessing their median and 75% in order). So did an earlier version, whose cases guided its changes. It ran at its own doses, on flat faces, and is fitted to no case, but wasn't built blind to any. Growth counted, self-limited or not, at any temperature that the paper tried, unless one foreign solid stayed favoured. The figures are rev-vdW-DF2's. Its new cases are too few for a pass. Of 6 processes that grew the metal, it grew it in 3, but all of those are just old cases with one more dose. In 6 that grew an oxide or a nitride, it grew no metal, but nothing else either. For 7 precursors, its temperatures of decomposition were a mean 219 K from the published ones (42% of the absolute temperature; +162 K with its sign), or 120 K (23%; +40 K) if their carbon can become graphite, against 85 K for guessing their median. Many of the published ones are only upper bounds, and one is disputed. On the old cases, which are no test of the changes, it grew the metal in 19 of the 24 that did (RPBE in 4, and rev-vdW-DF2 in 2 if every adsorbate crowds every other), and wrongly in 3 of the 11 that didn't. It was off by 78 K (16%; +58 K) in 18 lowest reported temperatures of growth, against 47 K for guessing, and by 267 K (50%; +255 K) in 8 of decomposition, or 126 K (24%; +37 K) with graphite, against 86 K. Temperatures outside 50 to 650 °C count as those ends, and without graphite 9 of the 15 precursors didn't decompose below 650 °C. Most of the processes that grew the metal burn the ligands of Ru, Rh or Ir, and none confirms the model's growth from a chloride, or of a silicide or an aluminide. The model also missed our pass mark on published processes for Co, Cu, Ni, Pt, W and four nitrides, with no silicide or aluminide among them. They were listed beforehand, but the model was then changed after runs on closely related cycles, and a few weren't calculated. In rev-vdW-DF2 it grew the metal in 13 of 15 that did (7 if every adsorbate crowds every other, and 4 in RPBE), though two of those were only a Cu precursor's own decomposition. The count stayed at 13 until more of nitrogen's steps were added, which made it 14, but that came after these results had been seen, so the gain is no test. It grew the metal in just 2 of 12 more that had been set aside as poorer tests. It grew a conducting nitride in 2 of 10 that did, and only from 450 °C. Of 28 that gave an oxide, another nitride or nothing, it wrongly grew the conductor in 11 (4 with that crowding), and nothing in 14. With O₂ or O₃ as the only co-reactant, all 12 processes of Co, Cu, Ni and W really gave oxides, but it gave the metal in 7. It was off by a mean 122 K (23% of the absolute temperature; +89 K with its sign) in 11 lowest reported temperatures of growth, most of all on the nitrides, against 79 K for guessing their median. In 11 temperatures of decomposition, many only bounds and none on Cu or Ni, it was off by 264 K (51%; +264 K), or 135 K (26%; +84 K) with graphite, against 66 K. Those figures count as 650 °C the 2 that didn't grow below that, and the 7 that didn't decompose (1 with graphite)."], "members": [{"member": "Ni(CH2CHCH2)2", "note": "None up to 923 K in rev-vdW-DF2, r²SCAN+rVV10, optB88-vdW and RPBE. The cycles already deposit from 498 K in rev-vdW-DF2 (solid C), 598 K in r²SCAN+rVV10 (solid C) and 473 K in optB88-vdW (solid C), and only the favouring of that solid keeps this from counting. How much of it would form wasn't calculated. With no Hubbard U, rev-vdW-DF2 forms NiO from its elements with a static energy of -1.50 eV, 40% less in size than r²SCAN+rVV10's -2.51, so it may miss an oxide. The precursor's carbon has no sink in the model's main runs, so any that stays shuts the face, and limits the growth by assumption. A lack of deposition by the precursor alone, or a window's upper end, is therefore no sign that it's stable. In the other limit, if its carbon can also become graphite with no barrier, which may be too easy, the precursor alone first goes on depositing at 150 °C in rev-vdW-DF2. Only bare C atoms and chains become graphite, so any other fragments can jam the face, and delay that by over 100 K."}, {"member": "Ni(CH2CHCH2)Cp", "note": "None up to 923 K in rev-vdW-DF2, r²SCAN+rVV10, optB88-vdW and RPBE. The cycles already deposit from 823 K in rev-vdW-DF2 (solid C), 848 K in r²SCAN+rVV10 (solid C) and 773 K in optB88-vdW (solid C), and only the favouring of that solid keeps this from counting. How much of it would form wasn't calculated. With no Hubbard U, rev-vdW-DF2 forms NiO from its elements with a static energy of -1.50 eV, 40% less in size than r²SCAN+rVV10's -2.51, so it may miss an oxide. The precursor's carbon has no sink in the model's main runs, so any that stays shuts the face, and limits the growth by assumption. A lack of deposition by the precursor alone, or a window's upper end, is therefore no sign that it's stable. In the other limit, if its carbon can also become graphite with no barrier, which may be too easy, the precursor alone first goes on depositing at 300 °C in rev-vdW-DF2. Only bare C atoms and chains become graphite, so any other fragments can jam the face, and delay that by over 100 K."}, {"member": "Ni(CO)4", "note": "None up to 923 K in rev-vdW-DF2, r²SCAN+rVV10 and optB88-vdW. Perhaps lower in RPBE. With shared crowding, 348 K. The cycles already deposit from 348 K in rev-vdW-DF2 (solid C), 348 K in r²SCAN+rVV10 (solid C) and 348 K in optB88-vdW (solid C), and only the favouring of that solid keeps this from counting. How much of it would form wasn't calculated. With no Hubbard U, rev-vdW-DF2 forms NiO from its elements with a static energy of -1.50 eV, 40% less in size than r²SCAN+rVV10's -2.51, so it may miss an oxide. The precursor's carbon has no sink in the model's main runs, so any that stays shuts the face, and limits the growth by assumption. A lack of deposition by the precursor alone, or a window's upper end, is therefore no sign that it's stable. In the other limit, if its carbon can also become graphite with no barrier, which may be too easy, the precursor alone first goes on depositing at 75 °C in rev-vdW-DF2. Only bare C atoms and chains become graphite, so any other fragments can jam the face, and delay that by over 100 K.", "RPBE": 323.0}, {"member": "Ni(EtCp)2", "note": "None up to 923 K in rev-vdW-DF2, r²SCAN+rVV10, optB88-vdW and RPBE. The cycles already deposit from 898 K in optB88-vdW (solid C), and only the favouring of that solid keeps this from counting. How much of it would form wasn't calculated. With no Hubbard U, rev-vdW-DF2 forms NiO from its elements with a static energy of -1.50 eV, 40% less in size than r²SCAN+rVV10's -2.51, so it may miss an oxide. The precursor's carbon has no sink in the model's main runs, so any that stays shuts the face, and limits the growth by assumption. A lack of deposition by the precursor alone, or a window's upper end, is therefore no sign that it's stable. In the other limit, if its carbon can also become graphite with no barrier, which may be too easy, the precursor alone first goes on depositing at 350 °C in rev-vdW-DF2. Only bare C atoms and chains become graphite, so any other fragments can jam the face, and delay that by over 100 K."}, {"member": "Ni(Me-amd)2", "note": "None up to 923 K in rev-vdW-DF2, r²SCAN+rVV10, optB88-vdW and RPBE. The cycles already deposit from 823 K in optB88-vdW (solid C), and only the favouring of that solid keeps this from counting. How much of it would form wasn't calculated. With no Hubbard U, rev-vdW-DF2 forms NiO from its elements with a static energy of -1.50 eV, 40% less in size than r²SCAN+rVV10's -2.51, so it may miss an oxide. The precursor's carbon has no sink in the model's main runs, so any that stays shuts the face, and limits the growth by assumption. A lack of deposition by the precursor alone, or a window's upper end, is therefore no sign that it's stable. In the other limit, if its carbon can also become graphite with no barrier, which may be too easy, the precursor alone first goes on depositing at 300 °C in rev-vdW-DF2. Only bare C atoms and chains become graphite, so any other fragments can jam the face, and delay that by over 100 K."}, {"member": "Ni(acac)2", "note": "None up to 923 K in rev-vdW-DF2, r²SCAN+rVV10, optB88-vdW and RPBE. The cycles already deposit from 848 K in optB88-vdW (solid C), and only the favouring of that solid keeps this from counting. How much of it would form wasn't calculated. With no Hubbard U, rev-vdW-DF2 forms NiO from its elements with a static energy of -1.50 eV, 40% less in size than r²SCAN+rVV10's -2.51, so it may miss an oxide. The precursor's carbon has no sink in the model's main runs, so any that stays shuts the face, and limits the growth by assumption. A lack of deposition by the precursor alone, or a window's upper end, is therefore no sign that it's stable. In the other limit, if its carbon can also become graphite with no barrier, which may be too easy, the precursor alone first goes on depositing at 225 °C in rev-vdW-DF2. Only bare C atoms and chains become graphite, so any other fragments can jam the face, and delay that by over 100 K."}, {"member": "Ni(dmap)2", "note": "None up to 923 K in rev-vdW-DF2, r²SCAN+rVV10, optB88-vdW and RPBE. The cycles already deposit from 373 K in optB88-vdW (solid C), and only the favouring of that solid keeps this from counting. How much of it would form wasn't calculated. With no Hubbard U, rev-vdW-DF2 forms NiO from its elements with a static energy of -1.50 eV, 40% less in size than r²SCAN+rVV10's -2.51, so it may miss an oxide. The precursor's carbon has no sink in the model's main runs, so any that stays shuts the face, and limits the growth by assumption. A lack of deposition by the precursor alone, or a window's upper end, is therefore no sign that it's stable. In the other limit, if its carbon can also become graphite with no barrier, which may be too easy, the precursor alone first goes on depositing at 150 °C in rev-vdW-DF2. Only bare C atoms and chains become graphite, so any other fragments can jam the face, and delay that by over 100 K. "}, {"member": "Ni(iPr-dad)2", "note": "None up to 923 K in rev-vdW-DF2, r²SCAN+rVV10, optB88-vdW and RPBE. The cycles already deposit from 898 K in optB88-vdW (solid C), and only the favouring of that solid keeps this from counting. How much of it would form wasn't calculated. With no Hubbard U, rev-vdW-DF2 forms NiO from its elements with a static energy of -1.50 eV, 40% less in size than r²SCAN+rVV10's -2.51, so it may miss an oxide. The precursor's carbon has no sink in the model's main runs, so any that stays shuts the face, and limits the growth by assumption. A lack of deposition by the precursor alone, or a window's upper end, is therefore no sign that it's stable. In the other limit, if its carbon can also become graphite with no barrier, which may be too easy, the precursor alone first goes on depositing at 200 °C in rev-vdW-DF2. Only bare C atoms and chains become graphite, so any other fragments can jam the face, and delay that by over 100 K."}, {"member": "Ni(tmeda)Cl2", "note": "None up to 923 K in rev-vdW-DF2, optB88-vdW and RPBE. The cycles already deposit from 698 K in rev-vdW-DF2 (solid C), 698 K in optB88-vdW (solid C) and 623 K in RPBE (solid C), and only the favouring of that solid keeps this from counting. How much of it would form wasn't calculated. With no Hubbard U, rev-vdW-DF2 forms NiO from its elements with a static energy of -1.50 eV, 40% less in size than r²SCAN+rVV10's -2.51, so it may miss an oxide. The precursor's carbon has no sink in the model's main runs, so any that stays shuts the face, and limits the growth by assumption. A lack of deposition by the precursor alone, or a window's upper end, is therefore no sign that it's stable. In the other limit, if its carbon can also become graphite with no barrier, which may be too easy, the precursor alone first goes on depositing at 500 °C in rev-vdW-DF2. Only bare C atoms and chains become graphite, so any other fragments can jam the face, and delay that by over 100 K. Each functional takes free Ni(tmeda)Cl2 at its own lowest spin, with 0 unpaired electrons in rev-vdW-DF2, but 2 in r²SCAN+rVV10 and 2 in RPBE. On the face they all began from rev-vdW-DF2's spin, so one that favours another may bind it too weakly, by up to several tenths of an eV.", "r²SCAN+rVV10": 748.0}, {"member": "NiCl2", "note": "For this halide the functionals may err downhill. rev-vdW-DF2's enthalpy of NiCl2(g) → Ni(s) + Cl2(g) at 25 °C is 0.29 eV, 63% under CCSD(T)'s 0.78 (which uses the metal's measured sublimation), and optB88-vdW's is near it. So their growth, above all by the precursor alone, may be false or begin too cold. With no Hubbard U, rev-vdW-DF2 forms NiO from its elements with a static energy of -1.50 eV, 40% less in size than r²SCAN+rVV10's -2.51, so it may miss an oxide. In rev-vdW-DF2 NiCl2's dose is over 10,000 times its vapour pressure at 50 to 275 °C, so it would probably just condense there. The model doesn't let it, so any growth there may be false.", "rev-vdW-DF2": 598.0, "r²SCAN+rVV10": 748.0, "optB88-vdW": 623.0, "RPBE": 923.0}, {"member": "NiCp(NO)", "note": "None up to 923 K in rev-vdW-DF2, r²SCAN+rVV10, optB88-vdW and RPBE. The cycles already deposit from 773 K in rev-vdW-DF2 (solid C) and 773 K in optB88-vdW (solid C), and only the favouring of that solid keeps this from counting. How much of it would form wasn't calculated. With no Hubbard U, rev-vdW-DF2 forms NiO from its elements with a static energy of -1.50 eV, 40% less in size than r²SCAN+rVV10's -2.51, so it may miss an oxide. The precursor's carbon has no sink in the model's main runs, so any that stays shuts the face, and limits the growth by assumption. A lack of deposition by the precursor alone, or a window's upper end, is therefore no sign that it's stable. In the other limit, if its carbon can also become graphite with no barrier, which may be too easy, the precursor alone first goes on depositing at 300 °C in rev-vdW-DF2. Only bare C atoms and chains become graphite, so any other fragments can jam the face, and delay that by over 100 K."}, {"member": "NiCp2", "note": "None up to 923 K in rev-vdW-DF2, r²SCAN+rVV10, optB88-vdW and RPBE. The cycles already deposit from 873 K in rev-vdW-DF2 (solid C) and 848 K in optB88-vdW (solid C), and only the favouring of that solid keeps this from counting. How much of it would form wasn't calculated. With no Hubbard U, rev-vdW-DF2 forms NiO from its elements with a static energy of -1.50 eV, 40% less in size than r²SCAN+rVV10's -2.51, so it may miss an oxide. The precursor's carbon has no sink in the model's main runs, so any that stays shuts the face, and limits the growth by assumption. A lack of deposition by the precursor alone, or a window's upper end, is therefore no sign that it's stable. In the other limit, if its carbon can also become graphite with no barrier, which may be too easy, the precursor alone first goes on depositing at 275 °C in rev-vdW-DF2. Only bare C atoms and chains become graphite, so any other fragments can jam the face, and delay that by over 100 K."}]}, {"quantity": "the lowest temperature at which the precursor by itself goes on depositing its metal, or a carbide, nitride, oxide or phosphide of it, in K", "methods_and_checks": ["Our own mean-field simulations of thermal ALD on one face of the film, every 25 °C from 50 to 650 °C, with rate constants from plane-wave DFT: rev-vdW-DF2's structures and vibrations, and each functional's single points. Doses are 10 Pa of the precursor for 2 s and 100 Pa of each co-reactant for 10 s. optB88-vdW is close kin to rev-vdW-DF2, and RPBE has no dispersion, which can give a molecule a false barrier to landing. The model has only the film's own surface and buries free carbon only where a quantity says so, so it can miss the decomposition that ends a real window. It assumes that by-products never return, so that an uphill cycle can run, that a dose of Si or B limits itself, and that just one layer of a compound film can react in a cycle, and mixes freely. It also assumes that H and a co-reactant's own species don't crowd the precursor's, though in DFT's layers they do. Many windows rest on that, so a note gives rev-vdW-DF2's value with shared crowding where it differs. Each cycle has its own list of steps, whose choice can change a carbon-bearing precursor's growth hundreds of times, and decide whether there is any. A full layer can jam, since a step's products need their whole size in it, which can give a false lack of growth. Growth can be very sensitive to those sizes: making one residue 7% smaller cut one cycle's a hundredfold, and giving fragments that differ only in H their own sizes, in place of one, moved some onsets by over 200 K, in several functionals alike. Growth counts as the film's where it's near its composition, the precursor doesn't go on depositing with its residues, and no one foreign solid stays favoured, with over one atom a nm² of its foreign elements on the face, through all the doses (in unlimited growth, the precursor's) of the last cycle, or of most of the last ones where they swing. One usually is after some dose, so a real film may be impure. Growth doesn't count as self-limited where a longer dose of the precursor, or of a co-reactant with Al or Zn, was found to raise the deposit steeply, to several layers. All four functionals put every checked deposition from a halide, a carbonyl or RuO4 too far uphill, by about half of its enthalpy's mean size, so a lack of growth, or etching, may be false even where they agree. This model missed our pass mark against published processes (70% of each outcome right, and temperatures within 50 K, better than guessing their median and 75% in order). So did an earlier version, whose cases guided its changes. It ran at its own doses, on flat faces, and is fitted to no case, but wasn't built blind to any. Growth counted, self-limited or not, at any temperature that the paper tried, unless one foreign solid stayed favoured. The figures are rev-vdW-DF2's. Its new cases are too few for a pass. Of 6 processes that grew the metal, it grew it in 3, but all of those are just old cases with one more dose. In 6 that grew an oxide or a nitride, it grew no metal, but nothing else either. For 7 precursors, its temperatures of decomposition were a mean 219 K from the published ones (42% of the absolute temperature; +162 K with its sign), or 120 K (23%; +40 K) if their carbon can become graphite, against 85 K for guessing their median. Many of the published ones are only upper bounds, and one is disputed. On the old cases, which are no test of the changes, it grew the metal in 19 of the 24 that did (RPBE in 4, and rev-vdW-DF2 in 2 if every adsorbate crowds every other), and wrongly in 3 of the 11 that didn't. It was off by 78 K (16%; +58 K) in 18 lowest reported temperatures of growth, against 47 K for guessing, and by 267 K (50%; +255 K) in 8 of decomposition, or 126 K (24%; +37 K) with graphite, against 86 K. Temperatures outside 50 to 650 °C count as those ends, and without graphite 9 of the 15 precursors didn't decompose below 650 °C. Most of the processes that grew the metal burn the ligands of Ru, Rh or Ir, and none confirms the model's growth from a chloride, or of a silicide or an aluminide. The model also missed our pass mark on published processes for Co, Cu, Ni, Pt, W and four nitrides, with no silicide or aluminide among them. They were listed beforehand, but the model was then changed after runs on closely related cycles, and a few weren't calculated. In rev-vdW-DF2 it grew the metal in 13 of 15 that did (7 if every adsorbate crowds every other, and 4 in RPBE), though two of those were only a Cu precursor's own decomposition. The count stayed at 13 until more of nitrogen's steps were added, which made it 14, but that came after these results had been seen, so the gain is no test. It grew the metal in just 2 of 12 more that had been set aside as poorer tests. It grew a conducting nitride in 2 of 10 that did, and only from 450 °C. Of 28 that gave an oxide, another nitride or nothing, it wrongly grew the conductor in 11 (4 with that crowding), and nothing in 14. With O₂ or O₃ as the only co-reactant, all 12 processes of Co, Cu, Ni and W really gave oxides, but it gave the metal in 7. It was off by a mean 122 K (23% of the absolute temperature; +89 K with its sign) in 11 lowest reported temperatures of growth, most of all on the nitrides, against 79 K for guessing their median. In 11 temperatures of decomposition, many only bounds and none on Cu or Ni, it was off by 264 K (51%; +264 K), or 135 K (26%; +84 K) with graphite, against 66 K. Those figures count as 650 °C the 2 that didn't grow below that, and the 7 that didn't decompose (1 with graphite)."], "members": [{"member": "Ni(CH2CHCH2)2", "note": "No temperature can be given in RPBE. With shared crowding, 473 K. The precursor's carbon has no sink in the model's main runs, so any that stays shuts the face, and limits the growth by assumption. A lack of deposition by the precursor alone, or a window's upper end, is therefore no sign that it's stable. In the other limit, if its carbon can also become graphite with no barrier, which may be too easy, the precursor alone first goes on depositing at 150 °C in rev-vdW-DF2. Only bare C atoms and chains become graphite, so any other fragments can jam the face, and delay that by over 100 K.", "rev-vdW-DF2": 498.0, "r²SCAN+rVV10": 573.0, "optB88-vdW": 473.0}, {"member": "Ni(CH2CHCH2)Cp", "note": "No temperature can be given in RPBE. With shared crowding, 798 K. The precursor's carbon has no sink in the model's main runs, so any that stays shuts the face, and limits the growth by assumption. A lack of deposition by the precursor alone, or a window's upper end, is therefore no sign that it's stable. In the other limit, if its carbon can also become graphite with no barrier, which may be too easy, the precursor alone first goes on depositing at 300 °C in rev-vdW-DF2. Only bare C atoms and chains become graphite, so any other fragments can jam the face, and delay that by over 100 K.", "rev-vdW-DF2": 823.0, "r²SCAN+rVV10": 873.0, "optB88-vdW": 798.0}, {"member": "Ni(CO)4", "note": "Perhaps lower in RPBE. With no Hubbard U, rev-vdW-DF2 forms NiO from its elements with a static energy of -1.50 eV, 40% less in size than r²SCAN+rVV10's -2.51, so it may miss an oxide. The precursor's carbon has no sink in the model's main runs, so any that stays shuts the face, and limits the growth by assumption. A lack of deposition by the precursor alone, or a window's upper end, is therefore no sign that it's stable. In the other limit, if its carbon can also become graphite with no barrier, which may be too easy, the precursor alone first goes on depositing at 75 °C in rev-vdW-DF2. Only bare C atoms and chains become graphite, so any other fragments can jam the face, and delay that by over 100 K.", "rev-vdW-DF2": 348.0, "r²SCAN+rVV10": 348.0, "optB88-vdW": 348.0, "RPBE": 323.0}, {"member": "Ni(EtCp)2", "note": "No temperature can be given in rev-vdW-DF2, r²SCAN+rVV10, optB88-vdW and RPBE. The precursor's carbon has no sink in the model's main runs, so any that stays shuts the face, and limits the growth by assumption. A lack of deposition by the precursor alone, or a window's upper end, is therefore no sign that it's stable. In the other limit, if its carbon can also become graphite with no barrier, which may be too easy, the precursor alone first goes on depositing at 350 °C in rev-vdW-DF2. Only bare C atoms and chains become graphite, so any other fragments can jam the face, and delay that by over 100 K."}, {"member": "Ni(Me-amd)2", "note": "No temperature can be given in rev-vdW-DF2, r²SCAN+rVV10, optB88-vdW and RPBE. The precursor's carbon has no sink in the model's main runs, so any that stays shuts the face, and limits the growth by assumption. A lack of deposition by the precursor alone, or a window's upper end, is therefore no sign that it's stable. In the other limit, if its carbon can also become graphite with no barrier, which may be too easy, the precursor alone first goes on depositing at 300 °C in rev-vdW-DF2. Only bare C atoms and chains become graphite, so any other fragments can jam the face, and delay that by over 100 K."}, {"member": "Ni(acac)2", "note": "No temperature can be given in rev-vdW-DF2, r²SCAN+rVV10, optB88-vdW and RPBE. With no Hubbard U, rev-vdW-DF2 forms NiO from its elements with a static energy of -1.50 eV, 40% less in size than r²SCAN+rVV10's -2.51, so it may miss an oxide. The precursor's carbon has no sink in the model's main runs, so any that stays shuts the face, and limits the growth by assumption. A lack of deposition by the precursor alone, or a window's upper end, is therefore no sign that it's stable. In the other limit, if its carbon can also become graphite with no barrier, which may be too easy, the precursor alone first goes on depositing at 225 °C in rev-vdW-DF2. Only bare C atoms and chains become graphite, so any other fragments can jam the face, and delay that by over 100 K."}, {"member": "Ni(dmap)2", "note": "No temperature can be given in r²SCAN+rVV10 and RPBE. With shared crowding, 473 K. With no Hubbard U, rev-vdW-DF2 forms NiO from its elements with a static energy of -1.50 eV, 40% less in size than r²SCAN+rVV10's -2.51, so it may miss an oxide. The precursor's carbon has no sink in the model's main runs, so any that stays shuts the face, and limits the growth by assumption. A lack of deposition by the precursor alone, or a window's upper end, is therefore no sign that it's stable. In the other limit, if its carbon can also become graphite with no barrier, which may be too easy, the precursor alone first goes on depositing at 150 °C in rev-vdW-DF2. Only bare C atoms and chains become graphite, so any other fragments can jam the face, and delay that by over 100 K.", "rev-vdW-DF2": 448.0, "optB88-vdW": 448.0}, {"member": "Ni(iPr-dad)2", "note": "No temperature can be given in rev-vdW-DF2, r²SCAN+rVV10, optB88-vdW and RPBE. The precursor's carbon has no sink in the model's main runs, so any that stays shuts the face, and limits the growth by assumption. A lack of deposition by the precursor alone, or a window's upper end, is therefore no sign that it's stable. In the other limit, if its carbon can also become graphite with no barrier, which may be too easy, the precursor alone first goes on depositing at 200 °C in rev-vdW-DF2. Only bare C atoms and chains become graphite, so any other fragments can jam the face, and delay that by over 100 K."}, {"member": "Ni(tmeda)Cl2", "note": "No temperature can be given in r²SCAN+rVV10. With shared crowding, 798 K. The precursor's carbon has no sink in the model's main runs, so any that stays shuts the face, and limits the growth by assumption. A lack of deposition by the precursor alone, or a window's upper end, is therefore no sign that it's stable. In the other limit, if its carbon can also become graphite with no barrier, which may be too easy, the precursor alone first goes on depositing at 500 °C in rev-vdW-DF2. Only bare C atoms and chains become graphite, so any other fragments can jam the face, and delay that by over 100 K. Each functional takes free Ni(tmeda)Cl2 at its own lowest spin, with 0 unpaired electrons in rev-vdW-DF2, but 2 in r²SCAN+rVV10 and 2 in RPBE. On the face they all began from rev-vdW-DF2's spin, so one that favours another may bind it too weakly, by up to several tenths of an eV.", "rev-vdW-DF2": 773.0, "optB88-vdW": 823.0, "RPBE": 623.0}, {"member": "NiCl2", "note": "For this halide the functionals may err downhill. rev-vdW-DF2's enthalpy of NiCl2(g) → Ni(s) + Cl2(g) at 25 °C is 0.29 eV, 63% under CCSD(T)'s 0.78 (which uses the metal's measured sublimation), and optB88-vdW's is near it. So their growth, above all by the precursor alone, may be false or begin too cold. In rev-vdW-DF2 NiCl2's dose is over 10,000 times its vapour pressure at 50 to 275 °C, so it would probably just condense there. The model doesn't let it, so any growth there may be false.", "rev-vdW-DF2": 598.0, "r²SCAN+rVV10": 923.0, "optB88-vdW": 623.0, "RPBE": 923.0}, {"member": "NiCp(NO)", "note": "With shared crowding, 823 K. With no Hubbard U, rev-vdW-DF2 forms NiO from its elements with a static energy of -1.50 eV, 40% less in size than r²SCAN+rVV10's -2.51, so it may miss an oxide. The precursor's carbon has no sink in the model's main runs, so any that stays shuts the face, and limits the growth by assumption. A lack of deposition by the precursor alone, or a window's upper end, is therefore no sign that it's stable. In the other limit, if its carbon can also become graphite with no barrier, which may be too easy, the precursor alone first goes on depositing at 300 °C in rev-vdW-DF2. Only bare C atoms and chains become graphite, so any other fragments can jam the face, and delay that by over 100 K.", "rev-vdW-DF2": 798.0, "r²SCAN+rVV10": 773.0, "optB88-vdW": 798.0, "RPBE": 673.0}, {"member": "NiCp2", "note": "No temperature can be given in rev-vdW-DF2, r²SCAN+rVV10, optB88-vdW and RPBE. The precursor's carbon has no sink in the model's main runs, so any that stays shuts the face, and limits the growth by assumption. A lack of deposition by the precursor alone, or a window's upper end, is therefore no sign that it's stable. In the other limit, if its carbon can also become graphite with no barrier, which may be too easy, the precursor alone first goes on depositing at 275 °C in rev-vdW-DF2. Only bare C atoms and chains become graphite, so any other fragments can jam the face, and delay that by over 100 K."}], "agreement": {"margin": 25.0, "all methods but RPBE": {"on_each_member's_sign": {"agree": 7, "disagree": 0}, "on_each_pair's_order": {"agree": 15, "disagree": 2, "too_close_to_tell": 4}}, "all methods": {"on_each_member's_sign": {"agree": 7, "disagree": 0}, "on_each_pair's_order": {"agree": 14, "disagree": 3, "too_close_to_tell": 4}}, "optB88-vdW against rev-vdW-DF2": {"on_each_member's_sign": {"agree": 7, "disagree": 0}, "on_each_pair's_order": {"agree": 17, "disagree": 0, "too_close_to_tell": 4}, "mean_difference": 3.57, "mean_absolute_difference_as_percent_of_the_mean_size": 2.9, "mean_absolute_difference_in_changes_between_members_as_percent_of_their_mean_size": 13.5}, "r²SCAN+rVV10 against rev-vdW-DF2": {"on_each_member's_sign": {"agree": 5, "disagree": 0}, "on_each_pair's_order": {"agree": 7, "disagree": 2, "too_close_to_tell": 1}, "mean_difference": 85.0, "mean_absolute_difference_as_percent_of_the_mean_size": 15.5, "mean_absolute_difference_in_changes_between_members_as_percent_of_their_mean_size": 62.0}, "RPBE against rev-vdW-DF2": {"on_each_member's_sign": {"agree": 4, "disagree": 0}, "on_each_pair's_order": {"agree": 3, "disagree": 2, "too_close_to_tell": 1}, "mean_difference": 6.25, "mean_absolute_difference_as_percent_of_the_mean_size": 24.8, "mean_absolute_difference_in_changes_between_members_as_percent_of_their_mean_size": 100.0}}}, {"quantity": "the lowest temperature at which one dose of the precursor by itself leaves a C atom a nm² in broken ligands, in K", "methods_and_checks": ["Our own mean-field simulations of thermal ALD on one face of the film, every 25 °C from 50 to 650 °C, with rate constants from plane-wave DFT: rev-vdW-DF2's structures and vibrations, and each functional's single points. Doses are 10 Pa of the precursor for 2 s and 100 Pa of each co-reactant for 10 s. optB88-vdW is close kin to rev-vdW-DF2, and RPBE has no dispersion, which can give a molecule a false barrier to landing. The model has only the film's own surface and buries free carbon only where a quantity says so, so it can miss the decomposition that ends a real window. It assumes that by-products never return, so that an uphill cycle can run, that a dose of Si or B limits itself, and that just one layer of a compound film can react in a cycle, and mixes freely. It also assumes that H and a co-reactant's own species don't crowd the precursor's, though in DFT's layers they do. Many windows rest on that, so a note gives rev-vdW-DF2's value with shared crowding where it differs. Each cycle has its own list of steps, whose choice can change a carbon-bearing precursor's growth hundreds of times, and decide whether there is any. A full layer can jam, since a step's products need their whole size in it, which can give a false lack of growth. Growth can be very sensitive to those sizes: making one residue 7% smaller cut one cycle's a hundredfold, and giving fragments that differ only in H their own sizes, in place of one, moved some onsets by over 200 K, in several functionals alike. Growth counts as the film's where it's near its composition, the precursor doesn't go on depositing with its residues, and no one foreign solid stays favoured, with over one atom a nm² of its foreign elements on the face, through all the doses (in unlimited growth, the precursor's) of the last cycle, or of most of the last ones where they swing. One usually is after some dose, so a real film may be impure. Growth doesn't count as self-limited where a longer dose of the precursor, or of a co-reactant with Al or Zn, was found to raise the deposit steeply, to several layers. All four functionals put every checked deposition from a halide, a carbonyl or RuO4 too far uphill, by about half of its enthalpy's mean size, so a lack of growth, or etching, may be false even where they agree. This model missed our pass mark against published processes (70% of each outcome right, and temperatures within 50 K, better than guessing their median and 75% in order). So did an earlier version, whose cases guided its changes. It ran at its own doses, on flat faces, and is fitted to no case, but wasn't built blind to any. Growth counted, self-limited or not, at any temperature that the paper tried, unless one foreign solid stayed favoured. The figures are rev-vdW-DF2's. Its new cases are too few for a pass. Of 6 processes that grew the metal, it grew it in 3, but all of those are just old cases with one more dose. In 6 that grew an oxide or a nitride, it grew no metal, but nothing else either. For 7 precursors, its temperatures of decomposition were a mean 219 K from the published ones (42% of the absolute temperature; +162 K with its sign), or 120 K (23%; +40 K) if their carbon can become graphite, against 85 K for guessing their median. Many of the published ones are only upper bounds, and one is disputed. On the old cases, which are no test of the changes, it grew the metal in 19 of the 24 that did (RPBE in 4, and rev-vdW-DF2 in 2 if every adsorbate crowds every other), and wrongly in 3 of the 11 that didn't. It was off by 78 K (16%; +58 K) in 18 lowest reported temperatures of growth, against 47 K for guessing, and by 267 K (50%; +255 K) in 8 of decomposition, or 126 K (24%; +37 K) with graphite, against 86 K. Temperatures outside 50 to 650 °C count as those ends, and without graphite 9 of the 15 precursors didn't decompose below 650 °C. Most of the processes that grew the metal burn the ligands of Ru, Rh or Ir, and none confirms the model's growth from a chloride, or of a silicide or an aluminide. The model also missed our pass mark on published processes for Co, Cu, Ni, Pt, W and four nitrides, with no silicide or aluminide among them. They were listed beforehand, but the model was then changed after runs on closely related cycles, and a few weren't calculated. In rev-vdW-DF2 it grew the metal in 13 of 15 that did (7 if every adsorbate crowds every other, and 4 in RPBE), though two of those were only a Cu precursor's own decomposition. The count stayed at 13 until more of nitrogen's steps were added, which made it 14, but that came after these results had been seen, so the gain is no test. It grew the metal in just 2 of 12 more that had been set aside as poorer tests. It grew a conducting nitride in 2 of 10 that did, and only from 450 °C. Of 28 that gave an oxide, another nitride or nothing, it wrongly grew the conductor in 11 (4 with that crowding), and nothing in 14. With O₂ or O₃ as the only co-reactant, all 12 processes of Co, Cu, Ni and W really gave oxides, but it gave the metal in 7. It was off by a mean 122 K (23% of the absolute temperature; +89 K with its sign) in 11 lowest reported temperatures of growth, most of all on the nitrides, against 79 K for guessing their median. In 11 temperatures of decomposition, many only bounds and none on Cu or Ni, it was off by 264 K (51%; +264 K), or 135 K (26%; +84 K) with graphite, against 66 K. Those figures count as 650 °C the 2 that didn't grow below that, and the 7 that didn't decompose (1 with graphite)."], "members": [{"member": "Ni(CH2CHCH2)2", "note": "Perhaps lower in rev-vdW-DF2, r²SCAN+rVV10 and optB88-vdW. The precursor's carbon has no sink in the model's main runs, so any that stays shuts the face, and limits the growth by assumption. A lack of deposition by the precursor alone, or a window's upper end, is therefore no sign that it's stable. In the other limit, if its carbon can also become graphite with no barrier, which may be too easy, the precursor alone first goes on depositing at 150 °C in rev-vdW-DF2. Only bare C atoms and chains become graphite, so any other fragments can jam the face, and delay that by over 100 K.", "rev-vdW-DF2": 323.0, "r²SCAN+rVV10": 323.0, "optB88-vdW": 323.0, "RPBE": 923.0}, {"member": "Ni(CH2CHCH2)Cp", "note": "None up to 923 K in RPBE. Perhaps lower in rev-vdW-DF2, r²SCAN+rVV10 and optB88-vdW. The precursor's carbon has no sink in the model's main runs, so any that stays shuts the face, and limits the growth by assumption. A lack of deposition by the precursor alone, or a window's upper end, is therefore no sign that it's stable. In the other limit, if its carbon can also become graphite with no barrier, which may be too easy, the precursor alone first goes on depositing at 300 °C in rev-vdW-DF2. Only bare C atoms and chains become graphite, so any other fragments can jam the face, and delay that by over 100 K.", "rev-vdW-DF2": 323.0, "r²SCAN+rVV10": 323.0, "optB88-vdW": 323.0}, {"member": "Ni(CO)4", "note": "None up to 923 K in rev-vdW-DF2, r²SCAN+rVV10, optB88-vdW and RPBE. With no Hubbard U, rev-vdW-DF2 forms NiO from its elements with a static energy of -1.50 eV, 40% less in size than r²SCAN+rVV10's -2.51, so it may miss an oxide. The precursor's carbon has no sink in the model's main runs, so any that stays shuts the face, and limits the growth by assumption. A lack of deposition by the precursor alone, or a window's upper end, is therefore no sign that it's stable. In the other limit, if its carbon can also become graphite with no barrier, which may be too easy, the precursor alone first goes on depositing at 75 °C in rev-vdW-DF2. Only bare C atoms and chains become graphite, so any other fragments can jam the face, and delay that by over 100 K."}, {"member": "Ni(EtCp)2", "note": "None up to 923 K in RPBE. Perhaps lower in rev-vdW-DF2, r²SCAN+rVV10 and optB88-vdW. The precursor's carbon has no sink in the model's main runs, so any that stays shuts the face, and limits the growth by assumption. A lack of deposition by the precursor alone, or a window's upper end, is therefore no sign that it's stable. In the other limit, if its carbon can also become graphite with no barrier, which may be too easy, the precursor alone first goes on depositing at 350 °C in rev-vdW-DF2. Only bare C atoms and chains become graphite, so any other fragments can jam the face, and delay that by over 100 K.", "rev-vdW-DF2": 323.0, "r²SCAN+rVV10": 323.0, "optB88-vdW": 323.0}, {"member": "Ni(Me-amd)2", "note": "None up to 923 K in RPBE. Perhaps lower in rev-vdW-DF2, r²SCAN+rVV10 and optB88-vdW. The precursor's carbon has no sink in the model's main runs, so any that stays shuts the face, and limits the growth by assumption. A lack of deposition by the precursor alone, or a window's upper end, is therefore no sign that it's stable. In the other limit, if its carbon can also become graphite with no barrier, which may be too easy, the precursor alone first goes on depositing at 300 °C in rev-vdW-DF2. Only bare C atoms and chains become graphite, so any other fragments can jam the face, and delay that by over 100 K.", "rev-vdW-DF2": 323.0, "r²SCAN+rVV10": 323.0, "optB88-vdW": 323.0}, {"member": "Ni(acac)2", "note": "None up to 923 K in RPBE. Perhaps lower in rev-vdW-DF2, r²SCAN+rVV10 and optB88-vdW. With no Hubbard U, rev-vdW-DF2 forms NiO from its elements with a static energy of -1.50 eV, 40% less in size than r²SCAN+rVV10's -2.51, so it may miss an oxide. The precursor's carbon has no sink in the model's main runs, so any that stays shuts the face, and limits the growth by assumption. A lack of deposition by the precursor alone, or a window's upper end, is therefore no sign that it's stable. In the other limit, if its carbon can also become graphite with no barrier, which may be too easy, the precursor alone first goes on depositing at 225 °C in rev-vdW-DF2. Only bare C atoms and chains become graphite, so any other fragments can jam the face, and delay that by over 100 K.", "rev-vdW-DF2": 323.0, "r²SCAN+rVV10": 323.0, "optB88-vdW": 323.0}, {"member": "Ni(dmap)2", "note": "None up to 923 K in RPBE. Perhaps lower in rev-vdW-DF2, r²SCAN+rVV10 and optB88-vdW. With no Hubbard U, rev-vdW-DF2 forms NiO from its elements with a static energy of -1.50 eV, 40% less in size than r²SCAN+rVV10's -2.51, so it may miss an oxide. The precursor's carbon has no sink in the model's main runs, so any that stays shuts the face, and limits the growth by assumption. A lack of deposition by the precursor alone, or a window's upper end, is therefore no sign that it's stable. In the other limit, if its carbon can also become graphite with no barrier, which may be too easy, the precursor alone first goes on depositing at 150 °C in rev-vdW-DF2. Only bare C atoms and chains become graphite, so any other fragments can jam the face, and delay that by over 100 K.", "rev-vdW-DF2": 323.0, "r²SCAN+rVV10": 323.0, "optB88-vdW": 323.0}, {"member": "Ni(iPr-dad)2", "note": "None up to 923 K in RPBE. Perhaps lower in rev-vdW-DF2, r²SCAN+rVV10 and optB88-vdW. The precursor's carbon has no sink in the model's main runs, so any that stays shuts the face, and limits the growth by assumption. A lack of deposition by the precursor alone, or a window's upper end, is therefore no sign that it's stable. In the other limit, if its carbon can also become graphite with no barrier, which may be too easy, the precursor alone first goes on depositing at 200 °C in rev-vdW-DF2. Only bare C atoms and chains become graphite, so any other fragments can jam the face, and delay that by over 100 K.", "rev-vdW-DF2": 323.0, "r²SCAN+rVV10": 323.0, "optB88-vdW": 323.0}, {"member": "Ni(tmeda)Cl2", "note": "With shared crowding, 723 K. The precursor's carbon has no sink in the model's main runs, so any that stays shuts the face, and limits the growth by assumption. A lack of deposition by the precursor alone, or a window's upper end, is therefore no sign that it's stable. In the other limit, if its carbon can also become graphite with no barrier, which may be too easy, the precursor alone first goes on depositing at 500 °C in rev-vdW-DF2. Only bare C atoms and chains become graphite, so any other fragments can jam the face, and delay that by over 100 K. Each functional takes free Ni(tmeda)Cl2 at its own lowest spin, with 0 unpaired electrons in rev-vdW-DF2, but 2 in r²SCAN+rVV10 and 2 in RPBE. On the face they all began from rev-vdW-DF2's spin, so one that favours another may bind it too weakly, by up to several tenths of an eV.", "rev-vdW-DF2": 698.0, "r²SCAN+rVV10": 773.0, "optB88-vdW": 748.0, "RPBE": 423.0}, {"member": "NiCp(NO)", "note": "Perhaps lower in rev-vdW-DF2, r²SCAN+rVV10 and optB88-vdW. With no Hubbard U, rev-vdW-DF2 forms NiO from its elements with a static energy of -1.50 eV, 40% less in size than r²SCAN+rVV10's -2.51, so it may miss an oxide. The precursor's carbon has no sink in the model's main runs, so any that stays shuts the face, and limits the growth by assumption. A lack of deposition by the precursor alone, or a window's upper end, is therefore no sign that it's stable. In the other limit, if its carbon can also become graphite with no barrier, which may be too easy, the precursor alone first goes on depositing at 300 °C in rev-vdW-DF2. Only bare C atoms and chains become graphite, so any other fragments can jam the face, and delay that by over 100 K.", "rev-vdW-DF2": 323.0, "r²SCAN+rVV10": 323.0, "optB88-vdW": 323.0, "RPBE": 448.0}, {"member": "NiCp2", "note": "None up to 923 K in RPBE. Perhaps lower in rev-vdW-DF2, r²SCAN+rVV10 and optB88-vdW. With shared crowding, 348 K. The precursor's carbon has no sink in the model's main runs, so any that stays shuts the face, and limits the growth by assumption. A lack of deposition by the precursor alone, or a window's upper end, is therefore no sign that it's stable. In the other limit, if its carbon can also become graphite with no barrier, which may be too easy, the precursor alone first goes on depositing at 275 °C in rev-vdW-DF2. Only bare C atoms and chains become graphite, so any other fragments can jam the face, and delay that by over 100 K.", "rev-vdW-DF2": 323.0, "r²SCAN+rVV10": 323.0, "optB88-vdW": 323.0}], "agreement": {"margin": 25.0, "all methods but RPBE": {"on_each_member's_sign": {"agree": 10, "disagree": 0}, "on_each_pair's_order": {"agree": 9, "disagree": 0, "too_close_to_tell": 36}}, "all methods": {"on_each_member's_sign": {"agree": 10, "disagree": 0}, "on_each_pair's_order": {"agree": 7, "disagree": 1, "too_close_to_tell": 37}}, "r²SCAN+rVV10 against rev-vdW-DF2": {"on_each_member's_sign": {"agree": 10, "disagree": 0}, "on_each_pair's_order": {"agree": 9, "disagree": 0, "too_close_to_tell": 36}, "mean_difference": 7.5, "mean_absolute_difference_as_percent_of_the_mean_size": 2.1, "mean_absolute_difference_in_changes_between_members_as_percent_of_their_mean_size": 20.0}, "optB88-vdW against rev-vdW-DF2": {"on_each_member's_sign": {"agree": 10, "disagree": 0}, "on_each_pair's_order": {"agree": 9, "disagree": 0, "too_close_to_tell": 36}, "mean_difference": 5.0, "mean_absolute_difference_as_percent_of_the_mean_size": 1.4, "mean_absolute_difference_in_changes_between_members_as_percent_of_their_mean_size": 13.3}, "RPBE against rev-vdW-DF2": {"on_each_member's_sign": {"agree": 3, "disagree": 0}, "on_each_pair's_order": {"agree": 0, "disagree": 1, "too_close_to_tell": 2}, "mean_difference": 150.0, "mean_absolute_difference_as_percent_of_the_mean_size": 74.4, "mean_absolute_difference_in_changes_between_members_as_percent_of_their_mean_size": 233.3}}}, {"quantity": "the lowest temperature at which the precursor by itself goes on depositing if its carbon can also become graphite with no barrier, in K", "methods_and_checks": ["Our own mean-field simulations of thermal ALD on one face of the film, every 25 °C from 50 to 650 °C, with rate constants from plane-wave DFT: rev-vdW-DF2's structures and vibrations, and each functional's single points. Doses are 10 Pa of the precursor for 2 s and 100 Pa of each co-reactant for 10 s. optB88-vdW is close kin to rev-vdW-DF2, and RPBE has no dispersion, which can give a molecule a false barrier to landing. The model has only the film's own surface and buries free carbon only where a quantity says so, so it can miss the decomposition that ends a real window. It assumes that by-products never return, so that an uphill cycle can run, that a dose of Si or B limits itself, and that just one layer of a compound film can react in a cycle, and mixes freely. It also assumes that H and a co-reactant's own species don't crowd the precursor's, though in DFT's layers they do. Many windows rest on that, so a note gives rev-vdW-DF2's value with shared crowding where it differs. Each cycle has its own list of steps, whose choice can change a carbon-bearing precursor's growth hundreds of times, and decide whether there is any. A full layer can jam, since a step's products need their whole size in it, which can give a false lack of growth. Growth can be very sensitive to those sizes: making one residue 7% smaller cut one cycle's a hundredfold, and giving fragments that differ only in H their own sizes, in place of one, moved some onsets by over 200 K, in several functionals alike. Growth counts as the film's where it's near its composition, the precursor doesn't go on depositing with its residues, and no one foreign solid stays favoured, with over one atom a nm² of its foreign elements on the face, through all the doses (in unlimited growth, the precursor's) of the last cycle, or of most of the last ones where they swing. One usually is after some dose, so a real film may be impure. Growth doesn't count as self-limited where a longer dose of the precursor, or of a co-reactant with Al or Zn, was found to raise the deposit steeply, to several layers. All four functionals put every checked deposition from a halide, a carbonyl or RuO4 too far uphill, by about half of its enthalpy's mean size, so a lack of growth, or etching, may be false even where they agree. This model missed our pass mark against published processes (70% of each outcome right, and temperatures within 50 K, better than guessing their median and 75% in order). So did an earlier version, whose cases guided its changes. It ran at its own doses, on flat faces, and is fitted to no case, but wasn't built blind to any. Growth counted, self-limited or not, at any temperature that the paper tried, unless one foreign solid stayed favoured. The figures are rev-vdW-DF2's. Its new cases are too few for a pass. Of 6 processes that grew the metal, it grew it in 3, but all of those are just old cases with one more dose. In 6 that grew an oxide or a nitride, it grew no metal, but nothing else either. For 7 precursors, its temperatures of decomposition were a mean 219 K from the published ones (42% of the absolute temperature; +162 K with its sign), or 120 K (23%; +40 K) if their carbon can become graphite, against 85 K for guessing their median. Many of the published ones are only upper bounds, and one is disputed. On the old cases, which are no test of the changes, it grew the metal in 19 of the 24 that did (RPBE in 4, and rev-vdW-DF2 in 2 if every adsorbate crowds every other), and wrongly in 3 of the 11 that didn't. It was off by 78 K (16%; +58 K) in 18 lowest reported temperatures of growth, against 47 K for guessing, and by 267 K (50%; +255 K) in 8 of decomposition, or 126 K (24%; +37 K) with graphite, against 86 K. Temperatures outside 50 to 650 °C count as those ends, and without graphite 9 of the 15 precursors didn't decompose below 650 °C. Most of the processes that grew the metal burn the ligands of Ru, Rh or Ir, and none confirms the model's growth from a chloride, or of a silicide or an aluminide. The model also missed our pass mark on published processes for Co, Cu, Ni, Pt, W and four nitrides, with no silicide or aluminide among them. They were listed beforehand, but the model was then changed after runs on closely related cycles, and a few weren't calculated. In rev-vdW-DF2 it grew the metal in 13 of 15 that did (7 if every adsorbate crowds every other, and 4 in RPBE), though two of those were only a Cu precursor's own decomposition. The count stayed at 13 until more of nitrogen's steps were added, which made it 14, but that came after these results had been seen, so the gain is no test. It grew the metal in just 2 of 12 more that had been set aside as poorer tests. It grew a conducting nitride in 2 of 10 that did, and only from 450 °C. Of 28 that gave an oxide, another nitride or nothing, it wrongly grew the conductor in 11 (4 with that crowding), and nothing in 14. With O₂ or O₃ as the only co-reactant, all 12 processes of Co, Cu, Ni and W really gave oxides, but it gave the metal in 7. It was off by a mean 122 K (23% of the absolute temperature; +89 K with its sign) in 11 lowest reported temperatures of growth, most of all on the nitrides, against 79 K for guessing their median. In 11 temperatures of decomposition, many only bounds and none on Cu or Ni, it was off by 264 K (51%; +264 K), or 135 K (26%; +84 K) with graphite, against 66 K. Those figures count as 650 °C the 2 that didn't grow below that, and the 7 that didn't decompose (1 with graphite)."], "members": [{"member": "Ni(CH2CHCH2)2", "note": "With shared crowding, 448 K. The precursor's carbon has no sink in the model's main runs, so any that stays shuts the face, and limits the growth by assumption. A lack of deposition by the precursor alone, or a window's upper end, is therefore no sign that it's stable. In the other limit, if its carbon can also become graphite with no barrier, which may be too easy, the precursor alone first goes on depositing at 150 °C in rev-vdW-DF2. Only bare C atoms and chains become graphite, so any other fragments can jam the face, and delay that by over 100 K.", "rev-vdW-DF2": 423.0, "r²SCAN+rVV10": 423.0, "optB88-vdW": 423.0, "RPBE": 848.0}, {"member": "Ni(CH2CHCH2)Cp", "note": "No temperature can be given in RPBE. With shared crowding, 598 K. The precursor's carbon has no sink in the model's main runs, so any that stays shuts the face, and limits the growth by assumption. A lack of deposition by the precursor alone, or a window's upper end, is therefore no sign that it's stable. In the other limit, if its carbon can also become graphite with no barrier, which may be too easy, the precursor alone first goes on depositing at 300 °C in rev-vdW-DF2. Only bare C atoms and chains become graphite, so any other fragments can jam the face, and delay that by over 100 K.", "rev-vdW-DF2": 573.0, "r²SCAN+rVV10": 523.0, "optB88-vdW": 573.0}, {"member": "Ni(CO)4", "note": "Perhaps lower in RPBE. With no Hubbard U, rev-vdW-DF2 forms NiO from its elements with a static energy of -1.50 eV, 40% less in size than r²SCAN+rVV10's -2.51, so it may miss an oxide. The precursor's carbon has no sink in the model's main runs, so any that stays shuts the face, and limits the growth by assumption. A lack of deposition by the precursor alone, or a window's upper end, is therefore no sign that it's stable. In the other limit, if its carbon can also become graphite with no barrier, which may be too easy, the precursor alone first goes on depositing at 75 °C in rev-vdW-DF2. Only bare C atoms and chains become graphite, so any other fragments can jam the face, and delay that by over 100 K.", "rev-vdW-DF2": 348.0, "r²SCAN+rVV10": 348.0, "optB88-vdW": 348.0, "RPBE": 323.0}, {"member": "Ni(EtCp)2", "note": "No temperature can be given in RPBE. The precursor's carbon has no sink in the model's main runs, so any that stays shuts the face, and limits the growth by assumption. A lack of deposition by the precursor alone, or a window's upper end, is therefore no sign that it's stable. In the other limit, if its carbon can also become graphite with no barrier, which may be too easy, the precursor alone first goes on depositing at 350 °C in rev-vdW-DF2. Only bare C atoms and chains become graphite, so any other fragments can jam the face, and delay that by over 100 K.", "rev-vdW-DF2": 623.0, "r²SCAN+rVV10": 598.0, "optB88-vdW": 623.0}, {"member": "Ni(Me-amd)2", "note": "No temperature can be given in RPBE. The precursor's carbon has no sink in the model's main runs, so any that stays shuts the face, and limits the growth by assumption. A lack of deposition by the precursor alone, or a window's upper end, is therefore no sign that it's stable. In the other limit, if its carbon can also become graphite with no barrier, which may be too easy, the precursor alone first goes on depositing at 300 °C in rev-vdW-DF2. Only bare C atoms and chains become graphite, so any other fragments can jam the face, and delay that by over 100 K.", "rev-vdW-DF2": 573.0, "r²SCAN+rVV10": 573.0, "optB88-vdW": 573.0}, {"member": "Ni(acac)2", "note": "No temperature can be given in RPBE. With no Hubbard U, rev-vdW-DF2 forms NiO from its elements with a static energy of -1.50 eV, 40% less in size than r²SCAN+rVV10's -2.51, so it may miss an oxide. The precursor's carbon has no sink in the model's main runs, so any that stays shuts the face, and limits the growth by assumption. A lack of deposition by the precursor alone, or a window's upper end, is therefore no sign that it's stable. In the other limit, if its carbon can also become graphite with no barrier, which may be too easy, the precursor alone first goes on depositing at 225 °C in rev-vdW-DF2. Only bare C atoms and chains become graphite, so any other fragments can jam the face, and delay that by over 100 K.", "rev-vdW-DF2": 498.0, "r²SCAN+rVV10": 473.0, "optB88-vdW": 473.0}, {"member": "Ni(dmap)2", "note": "No temperature can be given in RPBE. With shared crowding, 448 K. With no Hubbard U, rev-vdW-DF2 forms NiO from its elements with a static energy of -1.50 eV, 40% less in size than r²SCAN+rVV10's -2.51, so it may miss an oxide. The precursor's carbon has no sink in the model's main runs, so any that stays shuts the face, and limits the growth by assumption. A lack of deposition by the precursor alone, or a window's upper end, is therefore no sign that it's stable. In the other limit, if its carbon can also become graphite with no barrier, which may be too easy, the precursor alone first goes on depositing at 150 °C in rev-vdW-DF2. Only bare C atoms and chains become graphite, so any other fragments can jam the face, and delay that by over 100 K.", "rev-vdW-DF2": 423.0, "r²SCAN+rVV10": 448.0, "optB88-vdW": 423.0}, {"member": "Ni(iPr-dad)2", "note": "No temperature can be given in RPBE. With shared crowding, 498 K. The precursor's carbon has no sink in the model's main runs, so any that stays shuts the face, and limits the growth by assumption. A lack of deposition by the precursor alone, or a window's upper end, is therefore no sign that it's stable. In the other limit, if its carbon can also become graphite with no barrier, which may be too easy, the precursor alone first goes on depositing at 200 °C in rev-vdW-DF2. Only bare C atoms and chains become graphite, so any other fragments can jam the face, and delay that by over 100 K.", "rev-vdW-DF2": 473.0, "r²SCAN+rVV10": 498.0, "optB88-vdW": 498.0}, {"member": "Ni(tmeda)Cl2", "note": "With shared crowding, 798 K. The precursor's carbon has no sink in the model's main runs, so any that stays shuts the face, and limits the growth by assumption. A lack of deposition by the precursor alone, or a window's upper end, is therefore no sign that it's stable. In the other limit, if its carbon can also become graphite with no barrier, which may be too easy, the precursor alone first goes on depositing at 500 °C in rev-vdW-DF2. Only bare C atoms and chains become graphite, so any other fragments can jam the face, and delay that by over 100 K. Each functional takes free Ni(tmeda)Cl2 at its own lowest spin, with 0 unpaired electrons in rev-vdW-DF2, but 2 in r²SCAN+rVV10 and 2 in RPBE. On the face they all began from rev-vdW-DF2's spin, so one that favours another may bind it too weakly, by up to several tenths of an eV.", "rev-vdW-DF2": 773.0, "r²SCAN+rVV10": 898.0, "optB88-vdW": 773.0, "RPBE": 598.0}, {"member": "NiCp(NO)", "note": "With shared crowding, 598 K. With no Hubbard U, rev-vdW-DF2 forms NiO from its elements with a static energy of -1.50 eV, 40% less in size than r²SCAN+rVV10's -2.51, so it may miss an oxide. The precursor's carbon has no sink in the model's main runs, so any that stays shuts the face, and limits the growth by assumption. A lack of deposition by the precursor alone, or a window's upper end, is therefore no sign that it's stable. In the other limit, if its carbon can also become graphite with no barrier, which may be too easy, the precursor alone first goes on depositing at 300 °C in rev-vdW-DF2. Only bare C atoms and chains become graphite, so any other fragments can jam the face, and delay that by over 100 K.", "rev-vdW-DF2": 573.0, "r²SCAN+rVV10": 548.0, "optB88-vdW": 598.0, "RPBE": 573.0}, {"member": "NiCp2", "note": "No temperature can be given in RPBE. With shared crowding, 573 K. The precursor's carbon has no sink in the model's main runs, so any that stays shuts the face, and limits the growth by assumption. A lack of deposition by the precursor alone, or a window's upper end, is therefore no sign that it's stable. In the other limit, if its carbon can also become graphite with no barrier, which may be too easy, the precursor alone first goes on depositing at 275 °C in rev-vdW-DF2. Only bare C atoms and chains become graphite, so any other fragments can jam the face, and delay that by over 100 K.", "rev-vdW-DF2": 548.0, "r²SCAN+rVV10": 523.0, "optB88-vdW": 548.0}], "agreement": {"margin": 25.0, "all methods but RPBE": {"on_each_member's_sign": {"agree": 11, "disagree": 0}, "on_each_pair's_order": {"agree": 42, "disagree": 0, "too_close_to_tell": 13}}, "all methods": {"on_each_member's_sign": {"agree": 11, "disagree": 0}, "on_each_pair's_order": {"agree": 39, "disagree": 2, "too_close_to_tell": 14}}, "r²SCAN+rVV10 against rev-vdW-DF2": {"on_each_member's_sign": {"agree": 11, "disagree": 0}, "on_each_pair's_order": {"agree": 43, "disagree": 0, "too_close_to_tell": 12}, "mean_difference": 2.27, "mean_absolute_difference_as_percent_of_the_mean_size": 5.6, "mean_absolute_difference_in_changes_between_members_as_percent_of_their_mean_size": 35.6}, "optB88-vdW against rev-vdW-DF2": {"on_each_member's_sign": {"agree": 11, "disagree": 0}, "on_each_pair's_order": {"agree": 46, "disagree": 0, "too_close_to_tell": 9}, "mean_difference": 2.27, "mean_absolute_difference_as_percent_of_the_mean_size": 1.3, "mean_absolute_difference_in_changes_between_members_as_percent_of_their_mean_size": 9.6}, "RPBE against rev-vdW-DF2": {"on_each_member's_sign": {"agree": 4, "disagree": 0}, "on_each_pair's_order": {"agree": 3, "disagree": 2, "too_close_to_tell": 1}, "mean_difference": 56.2, "mean_absolute_difference_as_percent_of_the_mean_size": 29.5, "mean_absolute_difference_in_changes_between_members_as_percent_of_their_mean_size": 128.1}}}, {"quantity": "the width of the film's window of self-limited growth up to 400 °C, in K (25 for each temperature in it)", "methods_and_checks": ["Our own mean-field simulations of thermal ALD on one face of the film, every 25 °C from 50 to 650 °C, with rate constants from plane-wave DFT: rev-vdW-DF2's structures and vibrations, and each functional's single points. Doses are 10 Pa of the precursor for 2 s and 100 Pa of each co-reactant for 10 s. optB88-vdW is close kin to rev-vdW-DF2, and RPBE has no dispersion, which can give a molecule a false barrier to landing. The model has only the film's own surface and buries free carbon only where a quantity says so, so it can miss the decomposition that ends a real window. It assumes that by-products never return, so that an uphill cycle can run, that a dose of Si or B limits itself, and that just one layer of a compound film can react in a cycle, and mixes freely. It also assumes that H and a co-reactant's own species don't crowd the precursor's, though in DFT's layers they do. Many windows rest on that, so a note gives rev-vdW-DF2's value with shared crowding where it differs. Each cycle has its own list of steps, whose choice can change a carbon-bearing precursor's growth hundreds of times, and decide whether there is any. A full layer can jam, since a step's products need their whole size in it, which can give a false lack of growth. Growth can be very sensitive to those sizes: making one residue 7% smaller cut one cycle's a hundredfold, and giving fragments that differ only in H their own sizes, in place of one, moved some onsets by over 200 K, in several functionals alike. Growth counts as the film's where it's near its composition, the precursor doesn't go on depositing with its residues, and no one foreign solid stays favoured, with over one atom a nm² of its foreign elements on the face, through all the doses (in unlimited growth, the precursor's) of the last cycle, or of most of the last ones where they swing. One usually is after some dose, so a real film may be impure. Growth doesn't count as self-limited where a longer dose of the precursor, or of a co-reactant with Al or Zn, was found to raise the deposit steeply, to several layers. All four functionals put every checked deposition from a halide, a carbonyl or RuO4 too far uphill, by about half of its enthalpy's mean size, so a lack of growth, or etching, may be false even where they agree. This model missed our pass mark against published processes (70% of each outcome right, and temperatures within 50 K, better than guessing their median and 75% in order). So did an earlier version, whose cases guided its changes. It ran at its own doses, on flat faces, and is fitted to no case, but wasn't built blind to any. Growth counted, self-limited or not, at any temperature that the paper tried, unless one foreign solid stayed favoured. The figures are rev-vdW-DF2's. Its new cases are too few for a pass. Of 6 processes that grew the metal, it grew it in 3, but all of those are just old cases with one more dose. In 6 that grew an oxide or a nitride, it grew no metal, but nothing else either. For 7 precursors, its temperatures of decomposition were a mean 219 K from the published ones (42% of the absolute temperature; +162 K with its sign), or 120 K (23%; +40 K) if their carbon can become graphite, against 85 K for guessing their median. Many of the published ones are only upper bounds, and one is disputed. On the old cases, which are no test of the changes, it grew the metal in 19 of the 24 that did (RPBE in 4, and rev-vdW-DF2 in 2 if every adsorbate crowds every other), and wrongly in 3 of the 11 that didn't. It was off by 78 K (16%; +58 K) in 18 lowest reported temperatures of growth, against 47 K for guessing, and by 267 K (50%; +255 K) in 8 of decomposition, or 126 K (24%; +37 K) with graphite, against 86 K. Temperatures outside 50 to 650 °C count as those ends, and without graphite 9 of the 15 precursors didn't decompose below 650 °C. Most of the processes that grew the metal burn the ligands of Ru, Rh or Ir, and none confirms the model's growth from a chloride, or of a silicide or an aluminide. The model also missed our pass mark on published processes for Co, Cu, Ni, Pt, W and four nitrides, with no silicide or aluminide among them. They were listed beforehand, but the model was then changed after runs on closely related cycles, and a few weren't calculated. In rev-vdW-DF2 it grew the metal in 13 of 15 that did (7 if every adsorbate crowds every other, and 4 in RPBE), though two of those were only a Cu precursor's own decomposition. The count stayed at 13 until more of nitrogen's steps were added, which made it 14, but that came after these results had been seen, so the gain is no test. It grew the metal in just 2 of 12 more that had been set aside as poorer tests. It grew a conducting nitride in 2 of 10 that did, and only from 450 °C. Of 28 that gave an oxide, another nitride or nothing, it wrongly grew the conductor in 11 (4 with that crowding), and nothing in 14. With O₂ or O₃ as the only co-reactant, all 12 processes of Co, Cu, Ni and W really gave oxides, but it gave the metal in 7. It was off by a mean 122 K (23% of the absolute temperature; +89 K with its sign) in 11 lowest reported temperatures of growth, most of all on the nitrides, against 79 K for guessing their median. In 11 temperatures of decomposition, many only bounds and none on Cu or Ni, it was off by 264 K (51%; +264 K), or 135 K (26%; +84 K) with graphite, against 66 K. Those figures count as 650 °C the 2 that didn't grow below that, and the 7 that didn't decompose (1 with graphite)."], "members": [{"member": "Ni(CH2CHCH2)2", "note": "With no Hubbard U, rev-vdW-DF2 forms NiO from its elements with a static energy of -1.50 eV, 40% less in size than r²SCAN+rVV10's -2.51, so it may miss an oxide. The precursor's carbon has no sink in the model's main runs, so any that stays shuts the face, and limits the growth by assumption. A lack of deposition by the precursor alone, or a window's upper end, is therefore no sign that it's stable. In the other limit, if its carbon can also become graphite with no barrier, which may be too easy, the precursor alone first goes on depositing at 150 °C in rev-vdW-DF2. Only bare C atoms and chains become graphite, so any other fragments can jam the face, and delay that by over 100 K.", "rev-vdW-DF2": 0.0, "r²SCAN+rVV10": 0.0, "optB88-vdW": 0.0, "RPBE": 0.0}, {"member": "Ni(CH2CHCH2)Cp", "note": "With no Hubbard U, rev-vdW-DF2 forms NiO from its elements with a static energy of -1.50 eV, 40% less in size than r²SCAN+rVV10's -2.51, so it may miss an oxide. The precursor's carbon has no sink in the model's main runs, so any that stays shuts the face, and limits the growth by assumption. A lack of deposition by the precursor alone, or a window's upper end, is therefore no sign that it's stable. In the other limit, if its carbon can also become graphite with no barrier, which may be too easy, the precursor alone first goes on depositing at 300 °C in rev-vdW-DF2. Only bare C atoms and chains become graphite, so any other fragments can jam the face, and delay that by over 100 K.", "rev-vdW-DF2": 0.0, "r²SCAN+rVV10": 0.0, "optB88-vdW": 0.0, "RPBE": 0.0}, {"member": "Ni(CO)4", "note": "With no Hubbard U, rev-vdW-DF2 forms NiO from its elements with a static energy of -1.50 eV, 40% less in size than r²SCAN+rVV10's -2.51, so it may miss an oxide. The precursor's carbon has no sink in the model's main runs, so any that stays shuts the face, and limits the growth by assumption. A lack of deposition by the precursor alone, or a window's upper end, is therefore no sign that it's stable. In the other limit, if its carbon can also become graphite with no barrier, which may be too easy, the precursor alone first goes on depositing at 75 °C in rev-vdW-DF2. Only bare C atoms and chains become graphite, so any other fragments can jam the face, and delay that by over 100 K.", "rev-vdW-DF2": 0.0, "r²SCAN+rVV10": 0.0, "optB88-vdW": 0.0, "RPBE": 0.0}, {"member": "Ni(EtCp)2", "note": "With no Hubbard U, rev-vdW-DF2 forms NiO from its elements with a static energy of -1.50 eV, 40% less in size than r²SCAN+rVV10's -2.51, so it may miss an oxide. The precursor's carbon has no sink in the model's main runs, so any that stays shuts the face, and limits the growth by assumption. A lack of deposition by the precursor alone, or a window's upper end, is therefore no sign that it's stable. In the other limit, if its carbon can also become graphite with no barrier, which may be too easy, the precursor alone first goes on depositing at 350 °C in rev-vdW-DF2. Only bare C atoms and chains become graphite, so any other fragments can jam the face, and delay that by over 100 K.", "rev-vdW-DF2": 0.0, "r²SCAN+rVV10": 0.0, "optB88-vdW": 0.0, "RPBE": 0.0}, {"member": "Ni(Me-amd)2", "note": "With no Hubbard U, rev-vdW-DF2 forms NiO from its elements with a static energy of -1.50 eV, 40% less in size than r²SCAN+rVV10's -2.51, so it may miss an oxide. The precursor's carbon has no sink in the model's main runs, so any that stays shuts the face, and limits the growth by assumption. A lack of deposition by the precursor alone, or a window's upper end, is therefore no sign that it's stable. In the other limit, if its carbon can also become graphite with no barrier, which may be too easy, the precursor alone first goes on depositing at 300 °C in rev-vdW-DF2. Only bare C atoms and chains become graphite, so any other fragments can jam the face, and delay that by over 100 K.", "rev-vdW-DF2": 0.0, "r²SCAN+rVV10": 0.0, "optB88-vdW": 0.0, "RPBE": 0.0}, {"member": "Ni(acac)2", "note": "With no Hubbard U, rev-vdW-DF2 forms NiO from its elements with a static energy of -1.50 eV, 40% less in size than r²SCAN+rVV10's -2.51, so it may miss an oxide. The precursor's carbon has no sink in the model's main runs, so any that stays shuts the face, and limits the growth by assumption. A lack of deposition by the precursor alone, or a window's upper end, is therefore no sign that it's stable. In the other limit, if its carbon can also become graphite with no barrier, which may be too easy, the precursor alone first goes on depositing at 225 °C in rev-vdW-DF2. Only bare C atoms and chains become graphite, so any other fragments can jam the face, and delay that by over 100 K.", "rev-vdW-DF2": 0.0, "r²SCAN+rVV10": 0.0, "optB88-vdW": 0.0, "RPBE": 0.0}, {"member": "Ni(dmap)2", "note": "With no Hubbard U, rev-vdW-DF2 forms NiO from its elements with a static energy of -1.50 eV, 40% less in size than r²SCAN+rVV10's -2.51, so it may miss an oxide. The precursor's carbon has no sink in the model's main runs, so any that stays shuts the face, and limits the growth by assumption. A lack of deposition by the precursor alone, or a window's upper end, is therefore no sign that it's stable. In the other limit, if its carbon can also become graphite with no barrier, which may be too easy, the precursor alone first goes on depositing at 150 °C in rev-vdW-DF2. Only bare C atoms and chains become graphite, so any other fragments can jam the face, and delay that by over 100 K. ", "rev-vdW-DF2": 0.0, "r²SCAN+rVV10": 0.0, "optB88-vdW": 0.0, "RPBE": 0.0}, {"member": "Ni(iPr-dad)2", "note": "With no Hubbard U, rev-vdW-DF2 forms NiO from its elements with a static energy of -1.50 eV, 40% less in size than r²SCAN+rVV10's -2.51, so it may miss an oxide. The precursor's carbon has no sink in the model's main runs, so any that stays shuts the face, and limits the growth by assumption. A lack of deposition by the precursor alone, or a window's upper end, is therefore no sign that it's stable. In the other limit, if its carbon can also become graphite with no barrier, which may be too easy, the precursor alone first goes on depositing at 200 °C in rev-vdW-DF2. Only bare C atoms and chains become graphite, so any other fragments can jam the face, and delay that by over 100 K.", "rev-vdW-DF2": 0.0, "r²SCAN+rVV10": 0.0, "optB88-vdW": 0.0, "RPBE": 0.0}, {"member": "Ni(tmeda)Cl2", "note": "With no Hubbard U, rev-vdW-DF2 forms NiO from its elements with a static energy of -1.50 eV, 40% less in size than r²SCAN+rVV10's -2.51, so it may miss an oxide. The precursor's carbon has no sink in the model's main runs, so any that stays shuts the face, and limits the growth by assumption. A lack of deposition by the precursor alone, or a window's upper end, is therefore no sign that it's stable. In the other limit, if its carbon can also become graphite with no barrier, which may be too easy, the precursor alone first goes on depositing at 500 °C in rev-vdW-DF2. Only bare C atoms and chains become graphite, so any other fragments can jam the face, and delay that by over 100 K. Each functional takes free Ni(tmeda)Cl2 at its own lowest spin, with 0 unpaired electrons in rev-vdW-DF2, but 2 in r²SCAN+rVV10 and 2 in RPBE. On the face they all began from rev-vdW-DF2's spin, so one that favours another may bind it too weakly, by up to several tenths of an eV.", "rev-vdW-DF2": 0.0, "r²SCAN+rVV10": 0.0, "optB88-vdW": 0.0, "RPBE": 0.0}, {"member": "NiCl2", "note": "For this halide the functionals may err downhill. rev-vdW-DF2's enthalpy of NiCl2(g) → Ni(s) + Cl2(g) at 25 °C is 0.29 eV, 63% under CCSD(T)'s 0.78 (which uses the metal's measured sublimation), and optB88-vdW's is near it. So their growth, above all by the precursor alone, may be false or begin too cold. With no Hubbard U, rev-vdW-DF2 forms NiO from its elements with a static energy of -1.50 eV, 40% less in size than r²SCAN+rVV10's -2.51, so it may miss an oxide. In rev-vdW-DF2 NiCl2's dose is over 10,000 times its vapour pressure at 50 to 275 °C, so it would probably just condense there. The model doesn't let it, so any growth there may be false.", "rev-vdW-DF2": 0.0, "r²SCAN+rVV10": 0.0, "optB88-vdW": 0.0, "RPBE": 0.0}, {"member": "NiCp(NO)", "note": "With no Hubbard U, rev-vdW-DF2 forms NiO from its elements with a static energy of -1.50 eV, 40% less in size than r²SCAN+rVV10's -2.51, so it may miss an oxide. The precursor's carbon has no sink in the model's main runs, so any that stays shuts the face, and limits the growth by assumption. A lack of deposition by the precursor alone, or a window's upper end, is therefore no sign that it's stable. In the other limit, if its carbon can also become graphite with no barrier, which may be too easy, the precursor alone first goes on depositing at 300 °C in rev-vdW-DF2. Only bare C atoms and chains become graphite, so any other fragments can jam the face, and delay that by over 100 K.", "rev-vdW-DF2": 0.0, "r²SCAN+rVV10": 0.0, "optB88-vdW": 0.0, "RPBE": 0.0}, {"member": "NiCp2", "note": "With no Hubbard U, rev-vdW-DF2 forms NiO from its elements with a static energy of -1.50 eV, 40% less in size than r²SCAN+rVV10's -2.51, so it may miss an oxide. The precursor's carbon has no sink in the model's main runs, so any that stays shuts the face, and limits the growth by assumption. A lack of deposition by the precursor alone, or a window's upper end, is therefore no sign that it's stable. In the other limit, if its carbon can also become graphite with no barrier, which may be too easy, the precursor alone first goes on depositing at 275 °C in rev-vdW-DF2. Only bare C atoms and chains become graphite, so any other fragments can jam the face, and delay that by over 100 K.", "rev-vdW-DF2": 0.0, "r²SCAN+rVV10": 0.0, "optB88-vdW": 0.0, "RPBE": 0.0}], "agreement": {"margin": 25.0, "all methods but RPBE": {"on_each_member's_sign": {"agree": 0, "disagree": 0, "too_close_to_tell": 12}, "on_each_pair's_order": {"agree": 0, "disagree": 0, "too_close_to_tell": 66}}, "all methods": {"on_each_member's_sign": {"agree": 0, "disagree": 0, "too_close_to_tell": 12}, "on_each_pair's_order": {"agree": 0, "disagree": 0, "too_close_to_tell": 66}}, "r²SCAN+rVV10 against rev-vdW-DF2": {"on_each_member's_sign": {"agree": 0, "disagree": 0, "too_close_to_tell": 12}, "on_each_pair's_order": {"agree": 0, "disagree": 0, "too_close_to_tell": 66}, "mean_difference": 0.0, "mean_absolute_difference_as_percent_of_the_mean_size": null, "mean_absolute_difference_in_changes_between_members_as_percent_of_their_mean_size": null}, "optB88-vdW against rev-vdW-DF2": {"on_each_member's_sign": {"agree": 0, "disagree": 0, "too_close_to_tell": 12}, "on_each_pair's_order": {"agree": 0, "disagree": 0, "too_close_to_tell": 66}, "mean_difference": 0.0, "mean_absolute_difference_as_percent_of_the_mean_size": null, "mean_absolute_difference_in_changes_between_members_as_percent_of_their_mean_size": null}, "RPBE against rev-vdW-DF2": {"on_each_member's_sign": {"agree": 0, "disagree": 0, "too_close_to_tell": 12}, "on_each_pair's_order": {"agree": 0, "disagree": 0, "too_close_to_tell": 66}, "mean_difference": 0.0, "mean_absolute_difference_as_percent_of_the_mean_size": null, "mean_absolute_difference_in_changes_between_members_as_percent_of_their_mean_size": null}}}]}